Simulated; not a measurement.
{"formula": "AgTeF5", "space_group": "Pnma", "property": "orbital make-up of the electronic states", "method": {"name": "r²SCAN+rVV10, with Löwdin's projections of the states", "program": "our DFT code", "known_error": "In our tests on 61 crystals, our DFT code and VASP agreed within 0.05 eV on a centre and 1 point on a share nine times in ten, but another choice of orbitals often changes a share by 10 to 60% of itself, and typically moves a centre by 0.1 eV, or by 0.3 for an early metal's d and 0.7 for a metal's p."}, "notes": ["Our DFT code projects the states on free atoms' orbitals, made orthogonal by Löwdin's method, and our own script averages over energy, so counts and shares are approximate.", "A shell's centre is the mean energy of the middle 80% of its filled states, over all its element's atoms, and its marks are the means around their 10% and 90% points. Its count includes its share of the bonds, so a formally empty shell has one too.", "What a shell has below the lowest energy that is counted, as in the 2s bands of N, O and F, is left out, so its count can be short.", "Energies are from the valence-band top, and states are counted down to −12 eV, or −17 for Te 5s. A shell may have gaps between its marks, so its centre is a mean and needn't be a level. Weight in a distant band can pull a mark far out, and the centre too.", "The shares of the highest filled and the lowest empty state are means over any states that are degenerate with them. Those within 0.3 eV can differ, since a flatter band nearby can outweigh that state.", "These states are calculated without spin–orbit coupling, which would split Te 5p.", "The remaining notes are on the crystal's structure and ground state.", "r²SCAN+rVV10 puts Cu's and Ag's filled d levels too high, so such a compound's gap is typically 1 to 2 eV too narrow, and can close.", "With spin–orbit coupling a gap in r²SCAN+rVV10 is usually too narrow, so it needn't be nearer the real one than the gap without."], "caution": "Some of these results are doubtful; see the notes after them.", "values": {"filled_shells": {"Ag 4d": {"electrons_per_atom": 10.0, "centre_eV": -0.35, "lower_mark_eV": -1.5, "upper_mark_eV": -0.1}, "Te 5s": {"electrons_per_atom": 1.6, "centre_eV": -8.41, "lower_mark_eV": -11.1, "upper_mark_eV": -1.3}, "Te 5p": {"electrons_per_atom": 1.5, "centre_eV": -5.44, "lower_mark_eV": -6.7, "upper_mark_eV": -1.4}, "F 2p": {"electrons_per_atom": 5.6, "centre_eV": -4.06, "lower_mark_eV": -6.3, "upper_mark_eV": -2.4}}, "shares_within_0.3_eV_of_the_valence_band_top_percent": {"Ag 4d": 88, "F 2p": 10, "Te 5p": 1}, "shares_within_0.3_eV_of_the_conduction_band_bottom_percent": {"Te 5p": 30, "F 2p": 11, "the rest": 59}, "shares_of_the_highest_filled_state_percent": {"Ag 4d": 86, "F 2p": 14}, "shares_of_the_lowest_empty_state_percent": {"Te 5p": 30, "F 2p": 10, "the rest": 60}}, "structure": {"cell": {"a": 16.26, "b": 5.665, "c": 4.32}, "sites": [["Ag", "4c", 0.0608, 0.25, 0.2275], ["Te", "4c", 0.3445, 0.25, 0.3553], ["F", "4c", 0.4329, 0.25, 0.6485], ["F", "8d", 0.0794, 0.4974, 0.6989], ["F", "8d", 0.1933, 0.5111, 0.1561]], "relaxed_in": "r²SCAN+rVV10", "starting_structure": "a guess, made by putting other elements into another crystal's structure, and relaxing or resizing it with learned potentials"}, "ground_state": {"method": "r²SCAN+rVV10", "program": "our DFT code", "energy_above_hull_meV_per_atom": 0, "magnetic_order": "none"}, "notes_on_the_results": {"notes": ["The rest of the states lies in shells that aren't named, such as most elements' outer s, or in no orbital, as between the atoms. At the conduction-band bottom it is so large that the named shells are a poor description. Most metals' empty p shells aren't projected on, so their neighbours' counts and shares take in part of that weight.", "The remaining notes are on the crystal's structure and ground state.", "The ground state's band edges weren't searched for again with spin–orbit coupling, so its gap with that may be too wide."]}, "run_times": {"this_property": ["Our DFT code, r²SCAN+rVV10 single point with density of states (28 atoms, 90 k-points, 520-point k-mesh for the density of states): 61 s on 16 vCPUs (AMD EPYC)."]}}